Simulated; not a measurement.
{"formula": "Lu3RuO7", "space_group": "Amm2", "property": "magnetic ground state among collinear orders", "method": {"name": "r²SCAN", "program": "dft", "known_error": "On insulators without a U in our tests, it told rightly whether a magnet has a net moment or is an antiferromagnet in 124 of 135, missed measured ordered moments by 0.4 μB on average, and gave an order to 9 of 22 that really have none. Its competing phases and elements may have used one too. Put on one zero, their energies agreed within 0.13 meV per atom in nine of ten, but about one magnetic run in fifty ended in another state."}, "notes": ["The moments are spins alone, and a site's is that within a sphere whose radius is about 0.4 of its atom's shortest bond. That holds only a third to three quarters of a 4d or 5d ion's spin.", "A label such as O2 counts that element's sites, in the structure's order."], "caution": "Some of these results are doubtful; see the notes after them.", "values": {"magnetic_order": "antiferromagnetic", "kind_of_order_is_decided_in_this_method": true, "net_moment_μB_per_formula_unit": 0.0, "site_moments_μB": {"Ru": [1.51, -1.51], "O2": [0.11, -0.11], "O5": [0.09, -0.09], "O6": [0.17, -0.17]}, "list_of_orders_from_another_structure_or_filling": [{"order": "spins opposed in all of the Ru–Ru pairs at 3.62 Å and half at 6.25 Å", "energy_meV_per_magnetic_atom": -13.1}, {"order": "spins opposed in all of the Ru–Ru pairs at 3.62 Å and none at 6.25 Å", "energy_meV_per_magnetic_atom": -11.4}, {"order": "the ground state's order (spins opposed in half of the Ru–Ru pairs at 3.62 Å and half at 6.25 Å)", "energy_meV_per_magnetic_atom": -10.9}, {"order": "spins opposed in all of the Ru–Ru pairs at 3.62 Å and all at 6.25 Å", "energy_meV_per_magnetic_atom": -10.4}, {"order": "parallel spins", "energy_meV_per_magnetic_atom": 0}]}, "structure": {"cell": {"a": 7.199, "b": 10.224, "c": 7.316}, "sites": [["Lu", "4c", 0.2469, 0, 0], ["Lu", "4d", 0, 0.2225, 0.3291], ["Lu", "4e", 0.5, 0.2314, 0.752], ["Ru", "4c", 0.2514, 0, 0.5438], ["O", "2a", 0, 0, 0.4568], ["O", "2b", 0.5, 0, 0.6416], ["O", "4d", 0, 0.1356, 0.0605], ["O", "4e", 0.5, 0.1334, 0.0199], ["O", "8f", 0.2132, 0.1288, 0.7417], ["O", "8f", 0.2904, 0.1333, 0.3675]], "relaxed_in": "r²SCAN", "starting_structure": "a guess, made by putting other elements into another crystal's structure, and relaxing or resizing it with learned potentials"}, "ground_state": {"method": "r²SCAN", "program": "dft", "energy_above_hull_meV_per_atom": 0}, "notes_on_the_results": {"notes": ["By their coarse meshes of k-points, the list's energies can be several meV off.", "The runs in the list of orders had another structure, spin state or filling of the orbitals than the ground state, so their energies don't measure the coupling of its spins.", "The crystal's relaxation began in space group Cmcm with 22 atoms in the primitive cell, and didn't keep that symmetry.", "Spins are parallel out to 3.58 Å, and opposed in all of the Ru–Ru pairs at 3.62 Å. The spins form (1 1 −1) layers 2.3 Å apart, two up and two down. The pairs that O bridges at over 140° are Ru–O–Ru at 3.62 Å (141°), all opposed.", "This is the lowest state found from ten collinear starts. The list's distances and energies, per Ru, are from rougher runs with fewer k-points, on the structure to which parallel spins first relaxed. With the two compared states relaxed and with the full k-points, this state lies 13.5 meV per Ru below parallel spins. The order that is lowest in the list ends 45 meV per Ru above this one. The list leaves out further states, from −8.3 up.", "Parallel spins gain 49 meV per Ru by a distortion that changes the crystal's symmetry, to which an opposed order led, and the comparison allows for that.", "Without a U, the gap in r²SCAN of a compound with moments on an open d shell can be several times too narrow.", "The ground state leaves out spin–orbit coupling, which is strong on Ru, and can change or remove the moments, and with them the order and any gap."]}}